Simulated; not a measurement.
{"material": "Pnnm PtO₂(100) on P-4m2 AlInP₂(112) [zincblende (110)]", "family": "junctions of semiconductors and insulators", "design": {"substrate": "AlInP2", "film": "PtO2", "fit": 1}, "method": "One abrupt interface between two stoichiometric slabs in vacuum, at 0 K, with the film strained to the substrate. Indices are on the axes of each space group's standard setting. Each crystal was relaxed beforehand in r²SCAN+rVV10 in VASP. The learned potential PET-MAD ranked its faces and endings, and with D3 chose the arrangement, and but for magnetic metals and some other magnets set the film's thinning and inner displacements and each slab's far face, which DFT holds as they are. r²SCAN+rVV10 in our DFT code (PAW, 480 eV, dipole correction) relaxed up to 6 Å on each side of the interface, and the same atoms of each slab alone, for up to three pairs of endings. The values are those of the pair with the highest work of separation less the cost of its two cuts, which is the potential's less what the bare slabs gain in DFT. Band edges are those of the unstrained bulk crystals in HSE06, plus any spin–orbit shift from r²SCAN in VASP, lined up by the atoms' potentials in each slab's middle, and followed to the interface along any field there.", "check_against_measurements": {"summary": "The valence offsets were compared with published measurements on 103 pairs, whatever face was measured, and the conduction offsets on 40, many of them derived from measured gaps. They were 0.91 and 0.93 eV off (root mean square). Half of the valence offsets were within 0.38 eV, but 19 missed by over 1 eV, and the worst by 3.9 eV. Sorted afterwards, those with a face that is said to be made neutral by a partly filled plane, or with a warning of a field, did no better than predicting no change, and those with a gap of over 6 eV were about 1.2 eV off. The work and the dipole are unchecked. About a fifth of the library was added after this comparison: most of its magnets, ordered alloys and semimetals, every crystal of over 24 atoms, and those with Pr, Nd or a noble gas.", "properties": {"valence offset": {"bar": "missed, with a mean error in a change of 0.92 eV, against a bar of 0.35 and 1.76 for predicting no change", "least_change_taken_as_resolved": "0.95 eV"}, "conduction offset": {"bar": "missed, with a mean error in a change of 0.70 eV, against a bar of 0.35 and 1.42 for predicting no change", "least_change_taken_as_resolved": "0.95 eV"}}}, "warnings": ["AlInP₂ is a small ordered cell, which stands for a crystal whose mixed atoms are usually disordered. Its gap and band edges may differ from a random one's by a few tenths of an eV.", "Nothing tests how far the two crystals would react in time, or whether this interface could be grown. Other faces, endings or oxygen contents can give very different values."], "caution": "Some of these results are doubtful; see the notes after them.", "substrate": {"formula": "AlInP2", "space_group": "P-4m2", "lattice_lengths_A": [4.0, 4.0, 5.688], "face": "(112)", "cells_in_the_ending": 1, "outer_planes_before_relaxing": "AlInP₂, AlInP₂ at 2.1 Å", "on_the_relaxed_bare_face": "each element's outermost atom lies at a depth of 0.0 Å for P, 0.7 Å for In and 0.7 Å for Al", "hse06_gap_eV": 2.19, "r2scan_rvv10_gap_without_spin_orbit_coupling_eV": 1.84, "spin_orbit_coupling_included": true, "bare_ionisation_energy_eV": 5.84, "bare_electron_affinity_eV": 3.65}, "film": {"formula": "PtO2", "space_group": "Pnnm", "lattice_lengths_A": [4.501, 4.525, 3.154], "face": "(100)", "cells_in_the_ending": 1, "outer_planes_before_relaxing": "O, Pt at 0.6 Å, O at 1.3 Å, O at 2.3 Å", "on_the_relaxed_bare_face": "each element's outermost atom lies at a depth of 0.0 Å for O and 0.9 Å for Pt", "note": "The lattice lengths are the unstrained crystal's, and the bare levels the strained film's.", "hse06_gap_eV": 2.11, "r2scan_rvv10_gap_without_spin_orbit_coupling_eV": 0.87, "spin_orbit_coupling_included": true, "bare_ionisation_energy_eV": 7.98, "bare_electron_affinity_eV": 5.86}, "fit": "3 cells of PtO₂(100) on 1 of AlInP₂(112), with [01-1] along [1-10], in 45.4 Å² and 126 atoms; the film is strained by +3.7% and +2.1% in the plane and −3.5% along its normal", "values": {"valence_offset_eV": -0.33, "conduction_offset_eV": -0.4, "work_of_separation_J_per_m2": 3.01, "shortest_distance_across_A": 1.62, "interface_dipole_eV": 1.81, "alignment": "staggered (type II), with the lower conduction edge in PtO₂ and the higher valence edge in AlInP₂"}, "standard_errors": {}, "definitions": {"valence_offset_eV": "The film's valence edge less the substrate's.", "conduction_offset_eV": "The film's conduction edge less the substrate's.", "work_of_separation_J_per_m2": "The energy to part the interface into two relaxed slabs, with the film still strained.", "shortest_distance_across_A": "The shortest distance between an atom of the substrate and one of the film.", "interface_dipole_eV": "How far joining raises the film's levels against the substrate's, from where a common vacuum level puts them."}, "search": ["the learned potential PET-MAD, with D3's dispersion, relaxed 32 placings, and has a work of separation of 2.90 J/m² for this one", "AlInP₂ ends, before relaxing and in one cell of its face, in AlInP₂, AlInP₂ at 2.1 Å", "PtO₂ ends, before relaxing and in one cell of its face, in O, Pt at 0.6 Å, O at 1.3 Å, O at 2.3 Å", "AlInP₂'s indices are on its ordered cell's axes, and its (112) is the (110) face of its parent zincblende"], "other_endings": [], "bonding": "shortest distance across 1.62 Å (O–P, the film's atom first); contacts within 1.17 times their covalent radii and 0.7 Å of both atoms' shortest: O–P 2.2 per nm² at 1.62 Å, O–Al 2.2 per nm² at 1.73 Å, O–In 2.2 per nm² at 2.16 Å, Pt–P 2.2 per nm² at 2.28 Å, Pt–In 2.2 per nm² at 2.58 Å", "structure": {"cell_A": [[5.656, 0.0, 0.0], [0.0, 8.022, 0.0], [0.0, 0.0, 51.84]], "symbols": "P In Al P P In Al P P In Al P P In Al P P In Al P P In Al P P In Al P P In Al P P In Al P O Pt O O Pt O O Pt O O Pt O O Pt O O Pt O O Pt O O Pt O O Pt O O Pt O O Pt O O Pt O O Pt O O Pt O O Pt O O Pt O O Pt O O Pt O O Pt O O Pt O O Pt O O Pt O O Pt O O Pt O O Pt O O Pt O O Pt O O Pt O O Pt O O Pt O", "substrate_atoms": 36, "positions_from_the_learned_potential_A": [[4.18, 5.84, 6.61], [5.26, 7.99, 7.29], [5.23, 3.91, 7.34], [3.98, 2.04, 6.78], [1.39, 3.85, 8.82], [2.83, 5.94, 8.79], [2.82, 1.95, 8.84], [1.42, 0.02, 9.01], [4.22, 1.86, 10.79], [5.63, 3.96, 10.93], [5.64, 7.96, 10.92], [4.2, 6.05, 10.96], [1.41, 7.88, 12.82], [2.83, 1.95, 12.91], [2.83, 5.96, 12.91], [1.41, 4.05, 13.0], [4.24, 5.88, 14.82], [5.66, 7.98, 14.91], [-0.0, 3.97, 14.91], [4.24, 2.05, 15.0], [1.41, 3.89, 16.83], [2.83, 5.98, 16.92], [2.83, 1.97, 16.92], [1.41, 0.06, 17.01], [4.26, 1.89, 18.76], [5.63, 3.99, 18.87], [5.64, 8.0, 18.95], [4.22, 6.08, 19.09], [1.45, 7.96, 20.84], [2.94, 1.98, 20.89], [2.64, 5.98, 20.93], [1.36, 4.02, 20.94], [3.5, 5.5, 23.12], [1.04, 0.62, 23.32], [5.39, 4.09, 22.71], [4.64, 1.94, 22.77], [5.07, 2.25, 45.23], [1.02, 1.39, 44.41], [0.96, 3.34, 43.82], [5.63, 0.64, 42.92], [3.84, 1.37, 42.27], [2.03, 2.1, 41.65], [4.86, 2.11, 40.71], [1.01, 1.38, 40.09], [0.94, 3.33, 39.5], [5.65, 0.66, 38.51], [3.84, 1.37, 37.92], [2.02, 2.09, 37.33], [4.84, 2.09, 36.34], [1.01, 1.38, 35.75], [0.94, 3.33, 35.15], [5.65, 0.66, 34.17], [3.84, 1.37, 33.57], [2.02, 2.09, 32.98], [4.84, 2.09, 31.99], [1.01, 1.38, 31.4], [0.94, 3.33, 30.81], [5.65, 0.66, 29.82], [3.84, 1.38, 29.23], [2.02, 2.1, 28.6], [4.84, 2.09, 27.65], [0.99, 1.38, 27.04], [0.9, 3.3, 26.34], [5.57, 0.62, 25.46], [3.78, 1.44, 24.79], [2.15, 2.33, 24.0], [1.3, 7.6, 45.23], [2.91, 6.73, 44.41], [2.84, 0.67, 43.82], [1.86, 5.99, 42.92], [0.07, 6.72, 42.27], [3.91, 7.45, 41.65], [1.09, 7.45, 40.71], [2.9, 6.72, 40.09], [2.83, 0.66, 39.5], [1.88, 6.01, 38.51], [0.07, 6.72, 37.92], [3.9, 7.44, 37.33], [1.07, 7.44, 36.34], [2.9, 6.72, 35.75], [2.83, 0.66, 35.15], [1.88, 6.01, 34.17], [0.07, 6.72, 33.57], [3.9, 7.44, 32.98], [1.07, 7.44, 31.99], [2.9, 6.72, 31.4], [2.83, 0.66, 30.81], [1.88, 6.01, 29.82], [0.07, 6.73, 29.24], [3.92, 7.45, 28.66], [1.07, 7.45, 27.68], [2.91, 6.75, 27.11], [2.74, 0.62, 26.38], [2.03, 6.15, 25.46], [0.19, 6.7, 24.8], [4.12, 6.84, 23.74], [3.19, 4.93, 45.23], [4.79, 4.06, 44.41], [4.73, 6.02, 43.82], [3.75, 3.31, 42.92], [1.95, 4.05, 42.27], [0.14, 4.77, 41.65], [2.98, 4.78, 40.71], [4.78, 4.05, 40.09], [4.72, 6.01, 39.5], [3.77, 3.33, 38.51], [1.95, 4.05, 37.92], [0.13, 4.76, 37.33], [2.96, 4.77, 36.34], [4.78, 4.05, 35.75], [4.72, 6.01, 35.15], [3.77, 3.33, 34.17], [1.95, 4.05, 33.57], [0.13, 4.76, 32.98], [2.96, 4.77, 31.99], [4.78, 4.05, 31.4], [4.72, 6.01, 30.81], [3.77, 3.33, 29.82], [1.95, 4.05, 29.23], [0.15, 4.77, 28.65], [2.96, 4.78, 27.68], [4.8, 4.06, 27.07], [4.68, 5.96, 26.47], [3.93, 3.5, 25.39], [2.19, 4.24, 24.77], [0.5, 4.93, 24.01]], "relaxed_positions_A": [[4.18, 5.84, 6.61], [5.26, 7.99, 7.29], [5.23, 3.91, 7.34], [3.98, 2.04, 6.78], [1.39, 3.85, 8.82], [2.83, 5.94, 8.79], [2.82, 1.95, 8.84], [1.42, 0.02, 9.01], [4.22, 1.86, 10.79], [5.63, 3.96, 10.93], [5.64, 7.96, 10.92], [4.2, 6.05, 10.96], [1.41, 7.88, 12.82], [2.83, 1.95, 12.91], [2.83, 5.96, 12.91], [1.41, 4.05, 13.0], [4.24, 5.88, 14.82], [5.66, 7.98, 14.91], [0.0, 3.97, 14.91], [4.24, 2.05, 15.0], [1.41, 3.89, 16.83], [2.83, 5.98, 16.92], [2.83, 1.97, 16.92], [1.41, 0.06, 17.01], [4.25, 1.92, 18.79], [5.64, 4.01, 18.88], [5.64, 8.02, 18.94], [4.22, 6.1, 19.09], [1.42, 7.97, 20.83], [2.91, 2.0, 20.91], [2.66, 6.02, 20.94], [1.37, 4.06, 20.96], [3.47, 5.58, 23.18], [0.99, 0.58, 23.28], [5.39, 4.17, 22.71], [4.64, 1.99, 22.78], [5.1, 2.21, 45.22], [1.05, 1.34, 44.41], [0.98, 3.3, 43.82], [5.66, 0.6, 42.91], [3.86, 1.33, 42.26], [2.05, 2.06, 41.64], [4.89, 2.06, 40.71], [1.03, 1.33, 40.09], [0.97, 3.29, 39.49], [5.68, 0.62, 38.51], [3.86, 1.33, 37.91], [2.04, 2.05, 37.32], [4.87, 2.05, 36.33], [1.03, 1.33, 35.74], [0.97, 3.29, 35.15], [5.68, 0.62, 34.16], [3.86, 1.33, 33.57], [2.04, 2.05, 32.98], [4.87, 2.05, 31.99], [1.03, 1.33, 31.4], [0.97, 3.29, 30.8], [5.68, 0.62, 29.82], [3.87, 1.34, 29.23], [2.05, 2.06, 28.62], [4.88, 2.06, 27.66], [1.03, 1.34, 27.06], [0.94, 3.26, 26.35], [5.58, 0.61, 25.49], [3.79, 1.44, 24.82], [2.13, 2.25, 24.05], [1.33, 7.56, 45.22], [2.93, 6.69, 44.41], [2.87, 0.63, 43.82], [1.89, 5.95, 42.91], [0.09, 6.68, 42.26], [3.94, 7.4, 41.64], [1.12, 7.41, 40.71], [2.92, 6.68, 40.09], [2.85, 0.62, 39.49], [1.91, 5.96, 38.51], [0.09, 6.68, 37.91], [3.93, 7.4, 37.32], [1.1, 7.4, 36.33], [2.92, 6.68, 35.74], [2.85, 0.62, 35.15], [1.91, 5.96, 34.16], [0.09, 6.68, 33.57], [3.93, 7.4, 32.98], [1.1, 7.4, 31.99], [2.92, 6.68, 31.4], [2.85, 0.62, 30.8], [1.91, 5.96, 29.82], [0.1, 6.69, 29.24], [3.94, 7.4, 28.69], [1.1, 7.42, 27.68], [2.95, 6.7, 27.13], [2.78, 0.58, 26.41], [2.03, 6.11, 25.5], [0.2, 6.71, 24.84], [4.07, 6.93, 23.85], [3.21, 4.88, 45.22], [4.82, 4.02, 44.41], [4.75, 5.98, 43.82], [3.77, 3.27, 42.91], [1.98, 4.01, 42.26], [0.17, 4.73, 41.64], [3.0, 4.74, 40.71], [4.8, 4.01, 40.09], [4.74, 5.96, 39.49], [3.79, 3.29, 38.51], [1.98, 4.01, 37.91], [0.15, 4.72, 37.32], [2.98, 4.72, 36.33], [4.8, 4.01, 35.74], [4.74, 5.96, 35.15], [3.79, 3.29, 34.16], [1.98, 4.01, 33.57], [0.15, 4.72, 32.98], [2.98, 4.72, 31.99], [4.8, 4.01, 31.4], [4.74, 5.96, 30.8], [3.79, 3.29, 29.82], [1.98, 4.01, 29.23], [0.17, 4.73, 28.64], [2.99, 4.73, 27.66], [4.83, 4.01, 27.08], [4.71, 5.91, 26.49], [3.97, 3.42, 25.39], [2.19, 4.2, 24.8], [0.47, 4.88, 24.11]], "largest_force_eV_per_A": 0.056}, "notes_on_the_results": {"warnings": ["Alone, the slab of PtO₂ has states deep in its gap, as a face that isn't fully reconstructed does. Its bare levels, the dipole and the work may therefore be far from a real surface's, and so may the line-up where the crystals hardly bond.", "The joined cell has next to no gap in r²SCAN, so the offsets depend on how the states there are filled.", "The joined cell has rearranged, moving an atom of In in AlInP₂ by 1.2 Å, and another search could end elsewhere.", "The crystals have begun to react or mix, and the values include that. These atoms have lost at least half of their shortest bonds to their own crystal, and are bonded to the other: 1 O of PtO₂ (from Pt to P)."]}, "run_times": ["structure search with the learned potential PET-MAD and D3 (126 atoms): 462 s on 16 vCPUs (AMD EPYC).", "r²SCAN+rVV10 potentials and edges of a bulk crystal in our DFT code, 2 runs (4 to 6 atoms): 5 s each on 16 vCPUs (AMD EPYC).", "HSE06 band edges of a bulk crystal in our DFT code, 2 runs (4 to 6 atoms): 6 to 7 s each on 16 vCPUs (AMD EPYC).", "r²SCAN+rVV10 relaxation of a slab in our DFT code, 3 runs (36 to 126 atoms): 76 to 392 s each on 16 vCPUs (Intel Xeon).", "r²SCAN+rVV10 single point of a slab in our DFT code, 3 runs (36 to 126 atoms): 42 to 252 s each on 16 vCPUs (Intel Xeon)."]}